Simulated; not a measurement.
{"formula": "Sr2Ir3O9", "space_group": "I23", "property": "magnetic ground state among collinear orders", "method": {"name": "r²SCAN", "program": "The DFT code, and the DFT code for spin–orbit coupling, in r²SCAN's locally collinear form", "known_error": "On oxides and halides that come out as metals without a U in our tests, it told rightly whether a magnet has a net moment or is an antiferromagnet in 25 of 44, and gave moments to 32 of 38 that have no magnetic order. Its competing phases and elements may have used one too. Put on one zero, their energies agreed within 0.13 meV per atom in nine of ten, but about one magnetic run in fifty ended in another state."}, "notes": ["The moments are spins alone, and a site's is that within a sphere whose radius is about 0.4 of its atom's shortest bond.", "A label such as O1 counts that element's sites, in the structure's order.", "The values with spin–orbit coupling rest on a further run, with no atom moved and the spins started along c. All the others leave it out.", "Without a U, r²SCAN can turn an insulating oxide or halide with moments into a metal.", "r²SCAN can give a metal moments that are too large, or that the real one lacks, and can choose the wrong order."], "caution": "Some of these results are doubtful; see the notes after them.", "values": {"magnetic_order": "ferromagnetic", "kind_of_order_is_decided_in_this_method": true, "net_moment_μB_per_formula_unit": 2.0, "magnetisation_T": 0.12, "site_moments_μB": {"Ir": 0.29, "O1": 0.08, "O2": 0.08}, "spin_polarisation_at_fermi_level_percent": -23, "whole_band_gap_of_the_insulating_spin_eV": 0.51, "with_spin_orbit": {"sizes_of_spin_moments_μB": {"Ir": 0.2}, "net_spin_moment_μB_per_formula_unit": 1.24}, "without_it_on_the_same_k_points": {"sizes_of_spin_moments_μB": {"Ir": 0.29}, "net_spin_moment_μB_per_formula_unit": 2.0}, "list_of_orders": [{"order": "parallel spins", "energy_meV_per_magnetic_atom": 0}, {"order": "spins opposed in none of the Ir–Ir pairs at 2.50 Å and all at 5.80 Å (0.3 μB on only 2/3 of the Ir)", "energy_meV_per_magnetic_atom": 6.2}, {"order": "parallel spins (0.3 μB on only 2/3 of the Ir)", "energy_meV_per_magnetic_atom": 14.0}, {"order": "spins opposed in all of the Ir–Ir pairs at 2.50 Å and half at 5.80 Å", "energy_meV_per_magnetic_atom": 26}]}, "structure": {"cell": {"a": 9.167}, "sites": [["Sr", "8c", 0.1963, 0.1963, 0.1963], ["Ir", "12e", 0.3634, 0.5, 0], ["O", "12d", 0.3316, 0, 0], ["O", "24f", 0.0179, 0.3472, 0.7148]], "relaxed_in": "r²SCAN", "starting_structure": "a guess, made by putting other elements into another crystal's structure, and relaxing or resizing it with learned potentials"}, "ground_state": {"method": "r²SCAN", "program": "The DFT code, and the DFT code for spin–orbit coupling, in r²SCAN's locally collinear form", "energy_above_hull_meV_per_atom": 12}, "notes_on_the_results": {"notes": ["By their coarse meshes of k-points, the list's energies can be several meV off.", "The polarisation is averaged over about 0.1 eV, and is negative since it favours the minority spin.", "This is the lowest state found from eight collinear starts. The list's distances and energies, per Ir, are from rougher runs with fewer k-points, on the structure relaxed from parallel spins. With the two compared states relaxed and with the full k-points, the best other state lies 5.5 meV per Ir higher. The list leaves out the state without moments, which lies at +39.", "It is a half-metal, with its gap in the majority spin. The polarisation's average reaches an edge of that gap, so the polarisation isn't a half-metal's 100% in the other spin, and the crystal may only be near one.", "Spin–orbit coupling takes the ground state's density of states at the Fermi level from 0.13 to 0.34 per eV per atom.", "The run with the coupling was started afresh, and also from larger moments. The starts ended within 0.1 meV per atom of each other, and the first is given. With the coupling, single spins ended up to 37° from their starting order and axis, so its changes include that.", "With spin–orbit coupling, Ir's spin density can point many ways within each atom, and r²SCAN has no unique form for that. The run with it takes the locally collinear form, which follows the spin's direction at each point. The gap and Ir's spin can depend strongly on that choice, and on the code. The projected form, which is the DFT code's default and takes only the spin along one axis, tends to give narrower gaps, and the multicollinear form wider ones. None is known to be the most accurate.", "The integral of the spin density's size, whatever its direction, is 1.47 μB per formula unit with the coupling and 2.10 without it."]}}